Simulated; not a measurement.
{"formula": "YNiIrGe2", "space_group": "P4/nmm", "property": "orbital make-up of the electronic states", "method": {"name": "r²SCAN, with Löwdin's projections of the states", "program": "our DFT code", "known_error": "In our tests on 61 crystals, our DFT code and VASP agreed within 0.05 eV on a centre and 1 point on a share nine times in ten, but another choice of orbitals often changes a share by 10 to 60% of itself, and typically moves a centre by 0.1 eV, or by 0.3 for an early metal's d and 0.7 for a metal's p."}, "notes": ["Our DFT code projects the states on free atoms' orbitals, made orthogonal by Löwdin's method, and our own script averages over energy, so counts and shares are approximate.", "A shell's centre is the mean energy of the middle 80% of its filled states, over all its element's atoms, and its marks are the means around their 10% and 90% points. Its count includes its share of the bonds, so a formally empty shell has one too.", "Energies are from the Fermi level, and states are counted down to −12 eV, or −17 for Y 4d, Ge 4s and Ge 4p. A shell may have gaps between its marks, so its centre is a mean and needn't be a level. Weight in a distant band can pull a mark far out, and the centre too.", "Densities of states are of both spins, and are converged to about 5%, except beside narrow peaks and in dips. Those at the Fermi level are averaged over about 0.1 eV, so beside a steep edge they take in its tail.", "The rest of the states lies in shells that aren't named, such as most elements' outer s, or in no orbital, as between the atoms. Most metals' empty p shells aren't projected on, so their neighbours' counts and shares take in part of that weight.", "The d shell of Y is wide enough to take in part of the neighbours' states, so its weight in the filled states and at the Fermi level can be too high.", "These states are calculated without spin–orbit coupling, which would split Ir 5d."], "structure": {"origin_choice": 2, "cell": {"a": 4.119, "c": 9.731}, "sites": [["Y", "2c", 0.25, 0.25, 0.2578], ["Ni", "2c", 0.25, 0.25, 0.6207], ["Ir", "2a", 0.75, 0.25, 0], ["Ge", "2b", 0.75, 0.25, 0.5], ["Ge", "2c", 0.25, 0.25, 0.8583]], "relaxed_in": "r²SCAN", "starting_structure": "a guess, made by putting other elements into another crystal's structure, and relaxing or resizing it with learned potentials"}, "values": {"filled_shells": {"Y 4d": {"electrons_per_atom": 2.1, "centre_eV": -2.99, "lower_mark_eV": -8.5, "upper_mark_eV": -0.5}, "Ni 3d": {"electrons_per_atom": 8.9, "centre_eV": -2.39, "lower_mark_eV": -3.9, "upper_mark_eV": -1.2}, "Ir 5d": {"electrons_per_atom": 8.1, "centre_eV": -3.19, "lower_mark_eV": -5.7, "upper_mark_eV": -1.3}, "Ge 4s": {"electrons_per_atom": 1.4, "centre_eV": -9.52, "lower_mark_eV": -11.4, "upper_mark_eV": -4.3}, "Ge 4p": {"electrons_per_atom": 3.0, "centre_eV": -3.97, "lower_mark_eV": -6.9, "upper_mark_eV": -1.0}}, "states_at_the_fermi_level_per_eV_per_atom": 0.34, "mean_states_per_eV_per_atom_in_ranges_from_the_fermi_level": {"−1.5 to 0 eV": 0.57, "−0.3 to 0 eV": 0.31, "0 to 0.3 eV": 0.36, "0 to 1.5 eV": 0.33}, "shares_at_the_fermi_level_percent": {"Y 4d": 29, "Ge 4p": 23, "Ni 3d": 21, "Ir 5d": 17, "Ge 4s": 4, "the rest": 6}, "states_at_the_fermi_level_per_eV_per_atom_of_its_element": {"Y 4d": 0.49, "Ni 3d": 0.36, "Ir 5d": 0.28, "Ge 4s": 0.036, "Ge 4p": 0.2}}, "ground_state": {"method": "r²SCAN", "program": "our DFT code", "energy_above_hull_meV_per_atom": 0, "magnetic_order": "none"}, "notes_on_the_results": {"notes": ["Within 1.5 eV of the Fermi level the density of states, per eV and atom and averaged over about 0.1 eV, is highest (0.92) at the lower end of that range. Within 1.5 eV of the Fermi level it is lowest (0.23) at +1.20 eV."]}, "run_times": {"this_property": ["Our DFT code, r²SCAN single point with density of states (10 atoms, 324 k-points, 1,792-point k-mesh for the density of states): 15 s on 16 vCPUs (AMD EPYC)."]}}